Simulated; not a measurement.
{"formula": "Ti3NbB4", "space_group": "Pm", "property": "orbital make-up of the electronic states", "method": {"name": "r²SCAN, with Löwdin's projections of the states", "program": "our DFT code", "known_error": "In our tests on 61 crystals, our DFT code and VASP agreed within 0.05 eV on a centre and 1 point on a share nine times in ten, but another choice of orbitals often changes a share by 10 to 60% of itself, and typically moves a centre by 0.1 eV, or by 0.3 for an early metal's d and 0.7 for a metal's p."}, "notes": ["Our DFT code projects the states on free atoms' orbitals, made orthogonal by Löwdin's method, and our own script averages over energy, so counts and shares are approximate.", "A shell's centre is the mean energy of the middle 80% of its filled states, over all its element's atoms, and its marks are the means around their 10% and 90% points. Its count includes its share of the bonds, so a formally empty shell has one too.", "Energies are from the Fermi level, and states are counted down to −17 eV. A shell may have gaps between its marks, so its centre is a mean and needn't be a level. Weight in a distant band can pull a mark far out, and the centre too.", "Densities of states are of both spins, and are converged to about 5%, except beside narrow peaks and in dips. Those at the Fermi level are averaged over about 0.1 eV, so beside a steep edge they take in its tail.", "The rest of the states lies in shells that aren't named, such as most elements' outer s, or in no orbital, as between the atoms. Most metals' empty p shells aren't projected on, so their neighbours' counts and shares take in part of that weight."], "structure": {"cell": {"a": 4.606, "b": 3.066, "c": 6.127, "beta": 90.08}, "sites": [["Ti", "1a", 0, 0, 0], ["Ti", "1a", 0.2553, 0, 0.4985], ["Ti", "1b", 0.502, 0.5, 0.1455], ["Nb", "1b", 0.7549, 0.5, 0.6454], ["B", "1a", 0.4716, 0, 0.8552], ["B", "1a", 0.7792, 0, 0.3483], ["B", "1b", 0.2751, 0.5, 0.7946], ["B", "1b", 0.9784, 0.5, 0.2904]], "relaxed_in": "r²SCAN", "starting_structure": "a guess, made by putting other elements into another crystal's structure, and relaxing or resizing it with learned potentials"}, "values": {"filled_shells": {"Ti 3d": {"electrons_per_atom": 2.8, "centre_eV": -1.81, "lower_mark_eV": -5.4, "upper_mark_eV": -0.3}, "Nb 4d": {"electrons_per_atom": 4.1, "centre_eV": -2.56, "lower_mark_eV": -6.6, "upper_mark_eV": -0.6}, "B 2p": {"electrons_per_atom": 2.6, "centre_eV": -3.52, "lower_mark_eV": -7.7, "upper_mark_eV": -1.4}}, "states_at_the_fermi_level_per_eV_per_atom": 0.42, "mean_states_per_eV_per_atom_in_ranges_from_the_fermi_level": {"−1.5 to 0 eV": 0.56, "−0.3 to 0 eV": 0.45, "0 to 0.3 eV": 0.41, "0 to 1.5 eV": 0.32}, "shares_at_the_fermi_level_percent": {"Ti 3d": 68, "Nb 4d": 19, "B 2p": 8, "the rest": 4}, "states_at_the_fermi_level_per_eV_per_atom_of_its_element": {"Ti 3d": 0.77, "Nb 4d": 0.65, "B 2p": 0.072}}, "ground_state": {"method": "r²SCAN", "program": "our DFT code", "energy_above_hull_meV_per_atom": 1, "magnetic_order": "none"}, "notes_on_the_results": {"notes": ["Within 1.5 eV of the Fermi level the density of states, per eV and atom and averaged over about 0.1 eV, is highest (0.72) at the lower end of that range. Within 1.5 eV of the Fermi level it is lowest (0.26) at +0.65 eV."]}, "run_times": {"this_property": ["Our DFT code, r²SCAN single point with density of states (8 atoms, 576 k-points, 3,234-point k-mesh for the density of states): 31 s on 16 vCPUs (AMD EPYC)."]}}